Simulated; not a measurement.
{"series": "Adsorption of fluorinating gases on a free monolayer of WSe₂", "what_changes": "the gas", "about": "These values are gathered from the members' own records, and the series may have further members that aren't given here. A pair of members is compared in the methods that have both. The methods disagree on it if two put it in opposite orders, each by more than any stated margin, and it's otherwise too close to tell if one is within that margin. Signs are counted likewise. A percentage is null where the mean size is within the margin. Agreement between methods doesn't show that they're right.", "quantities": [{"quantity": "adsorption energy, in eV", "methods_and_checks": ["Plane-wave PAW DFT, with one adsorbate in a periodic slab's cell. A learned potential proposed the poses, r²SCAN+rVV10 relaxed the best, and the other functionals took its lowest structure, which they relaxed again on metals and left as it was elsewhere, so another form may be lower in them. Each value is for the lowest structure found in which the adsorbate stays whole, counted from the clean slab and the free adsorbate, and is negative for binding. A member that reacted in every start, or in effect in its lowest structure, is missing. Reactions weren't searched for and no barrier was calculated, so a member with no remark on a lower product may be only metastable too. Members can also differ in their cell, as each one's coverage shows, and unlike surfaces in their slab's thickness and in how fully they're ended."], "members": [{"member": "HF", "note": "0.7 per nm²; hydrogen-bonded; its class is unchecked against measurements", "r²SCAN+rVV10": -0.16, "rev-vdW-DF2": -0.14, "RPBE-D3": -0.15, "HSE06-D3": -0.17, "ωB97M-V": -0.13}, {"member": "NF3", "note": "0.7 per nm²; no bond to the surface; its class is unchecked against measurements", "r²SCAN+rVV10": -0.18, "rev-vdW-DF2": -0.14, "RPBE-D3": -0.12, "HSE06-D3": -0.17, "ωB97M-V": -0.19}, {"member": "SF6", "note": "0.7 per nm²; no bond to the surface; its class is unchecked against measurements", "r²SCAN+rVV10": -0.22, "rev-vdW-DF2": -0.18, "RPBE-D3": -0.22, "HSE06-D3": -0.28, "ωB97M-V": -0.24}, {"member": "ClF3", "note": "0.7 per nm²; Cl partly bonded to the surface's Se at 2.83 Å; its class is unchecked against measurements", "r²SCAN+rVV10": -0.44, "rev-vdW-DF2": -0.48, "RPBE-D3": -0.44, "HSE06-D3": -0.36, "ωB97M-V": -0.17}, {"member": "XeF2", "note": "0.7 per nm²; no bond to the surface; its class is unchecked against measurements", "r²SCAN+rVV10": -0.28, "rev-vdW-DF2": -0.23, "RPBE-D3": -0.28, "HSE06-D3": -0.39, "ωB97M-V": -0.3}], "agreement": {"margin": 0.05, "all methods": {"on_each_member's_sign": {"agree": 5, "disagree": 0}, "on_each_pair's_order": {"agree": 2, "disagree": 2, "too_close_to_tell": 6}}, "rev-vdW-DF2 against r²SCAN+rVV10": {"on_each_member's_sign": {"agree": 5, "disagree": 0}, "on_each_pair's_order": {"agree": 6, "disagree": 0, "too_close_to_tell": 4}, "mean_difference": 0.022, "mean_absolute_difference_as_percent_of_the_mean_size": 14.8, "mean_absolute_difference_in_changes_between_members_as_percent_of_their_mean_size": 30.3}, "RPBE-D3 against r²SCAN+rVV10": {"on_each_member's_sign": {"agree": 5, "disagree": 0}, "on_each_pair's_order": {"agree": 8, "disagree": 0, "too_close_to_tell": 2}, "mean_difference": 0.014, "mean_absolute_difference_as_percent_of_the_mean_size": 5.5, "mean_absolute_difference_in_changes_between_members_as_percent_of_their_mean_size": 19.7}, "HSE06-D3 against r²SCAN+rVV10": {"on_each_member's_sign": {"agree": 5, "disagree": 0}, "on_each_pair's_order": {"agree": 7, "disagree": 0, "too_close_to_tell": 3}, "mean_difference": -0.018, "mean_absolute_difference_as_percent_of_the_mean_size": 21.1, "mean_absolute_difference_in_changes_between_members_as_percent_of_their_mean_size": 68.2}, "ωB97M-V against r²SCAN+rVV10": {"on_each_member's_sign": {"agree": 5, "disagree": 0}, "on_each_pair's_order": {"agree": 4, "disagree": 2, "too_close_to_tell": 4}, "mean_difference": 0.05, "mean_absolute_difference_as_percent_of_the_mean_size": 27.3, "mean_absolute_difference_in_changes_between_members_as_percent_of_their_mean_size": 95.5}}}]}